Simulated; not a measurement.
{"material": "Pm-3m ErMg(100) on I4mm BaSrTi₂O₆(110) [perovskite (100)]", "family": "metals on semiconductors and insulators", "design": {"substrate": "BaSrTi2O6", "film": "ErMg", "fit": 1}, "method": "One abrupt interface between two stoichiometric slabs in vacuum, at 0 K, with the film strained to the substrate. Indices are on the axes of each space group's standard setting. Each crystal was relaxed beforehand in r²SCAN+rVV10 in VASP. The learned potential PET-MAD ranked its faces and endings, and with D3 chose the arrangement, and but for magnetic metals and some other magnets set the film's thinning and inner displacements and each slab's far face, which DFT holds as they are. r²SCAN+rVV10 in our DFT code (PAW, 480 eV, dipole correction) relaxed up to 6 Å on each side of the interface, and the same atoms of each slab alone, for up to three pairs of endings. The values are those of the pair with the highest work of separation less the cost of its two cuts, which is the potential's less what the bare slabs gain in DFT. Band edges are those of the unstrained bulk crystals in HSE06, plus any spin–orbit shift from r²SCAN in VASP, lined up by the atoms' potentials in each slab's middle, and followed to the interface along any field there.", "check_against_measurements": {"summary": "The barriers were compared with published measurements on 249 pairs, whatever face was measured and with a pair's two barriers related by its measured gap, and were 0.45 eV off for electrons and 0.53 for holes (root mean square), with the largest misses on wide gaps. Their differences between two substrates under one metal beat predicting none, though for electrons only narrowly without the gaps of over 5 eV, but those between two metals on one substrate didn't: they were 0.44 eV off against 0.38, though 70% of those measured at 0.2 eV or more had the right sign. The works were compared with those of 62 pairs, mostly from liquid drops on ceramics or glass and then raised by 28% (the median by which the solid metals' calculated surface energies exceed their liquids' measured surface tensions), and were 0.76 J/m² too high on average, most of all on nitrides, SiC and diamond, and their differences were worse than predicting none (1.04 against 0.54 J/m²). The dipole is unchecked. Where two metals' barriers were calculated to differ by 0.65 eV or more, the measured difference was typically a third of that, so a ranking of metals is the calculation's, and may not hold in real contacts. The 25 electron barriers that were calculated at 0.6 eV or less, with 1.5 eV or more for holes, were 0.5 eV too low on average. About a fifth of the library was added after this comparison: most of its magnets, ordered alloys and semimetals, every crystal of over 24 atoms, and those with Pr, Nd or a noble gas. Eleven electron barriers with those metals, seven of them Cr's, were then 0.77 eV off, or 0.43 without Cr on BN, which was 2.2 eV too low. Three more were stopped unfinished.", "properties": {"electron barrier": {"bar": "missed, with an error in a change of substrate of 0.63 eV, against a bar of 0.40 and 1.31 for predicting no change", "least_change_taken_as_resolved": "0.65 eV"}, "hole barrier": {"bar": "missed, with an error in a change of substrate of 0.80 eV, against a bar of 0.40 and 1.71 for predicting no change", "least_change_taken_as_resolved": "0.8 eV"}}, "failed": {"a barrier's change between two metals on one substrate": "an error of 0.44 eV, against a bar of 0.40 and 0.38 for predicting no change", "work of separation": "an error in a change of 1.04 J/m², against a bar of 0.45 and 0.54 for predicting no change"}}, "known_limit": "Against measurements of liquid metals on crystals with a gap, this method's works of separation did worse than predicting no change. They are those of ideal, clean faces, and can be many times the measured ones, above all on diamond, SiC and nitrides. Where our DFT code holds a lanthanide's 4f shell in the core, it uses pslibrary's PAW files with an added f projector. That projector was set by agreement with VASP, so a repeat in VASP isn't wholly independent. Our DFT code often warns that a k-mesh, which is shifted off Γ, lacks the crystal's symmetry. For 107 bulk crystals with that warning, the HSE06 gaps were within 0.1 eV of VASP's. Its effect on the slabs is untested.", "warnings": ["The 4f electrons of Er are held in the core, as for a trivalent atom, by pslibrary's PAW files with an added f projector that was set by agreement with VASP.", "BaSrTi₂O₆ is a small ordered cell, which stands for a crystal whose mixed atoms are usually disordered. Its gap and band edges may differ from a random one's by a few tenths of an eV.", "Nothing tests how far the two crystals would react in time, or whether this interface could be grown. Other faces, endings or oxygen contents can give very different values."], "caution": "Some of these results are doubtful; see the notes after them.", "substrate": {"formula": "BaSrTi2O6", "space_group": "I4mm", "lattice_lengths_A": [5.577, 5.577, 7.928], "face": "(110)", "cells_in_the_ending": 1, "outer_planes_before_relaxing": "Ti₂O₄, BaSrO₂ at 2.0 Å", "on_the_relaxed_bare_face": "each element's outermost atom lies at a depth of 0.0 Å for O, 0.1 Å for Ti, 1.8 Å for Sr and 1.9 Å for Ba", "hse06_gap_eV": 3.31, "r2scan_rvv10_gap_without_spin_orbit_coupling_eV": 2.23, "spin_orbit_coupling_included": true, "bare_ionisation_energy_eV": 7.32, "bare_electron_affinity_eV": 4.01}, "film": {"formula": "ErMg", "space_group": "Pm-3m", "lattice_lengths_A": [3.749, 3.749, 3.749], "face": "(100)", "cells_in_the_ending": 1, "outer_planes_before_relaxing": "Er, Mg at 1.9 Å", "on_the_relaxed_bare_face": "each element's outermost atom lies at a depth of 0.0 Å for Er and 1.8 Å for Mg", "note": "The lattice lengths are the unstrained crystal's, and the bare levels the strained film's.", "bare_work_function_eV": 3.09}, "fit": "9 cells of ErMg(100) on 4 of BaSrTi₂O₆(110), with [001] along [1-11], in 125.1 Å² and 272 atoms; the film is strained by −0.3% and −0.8% in the plane and +0.8% along its normal", "values": {"electron_barrier_eV": 0.01, "hole_barrier_eV": 3.29, "work_of_separation_J_per_m2": 2.86, "shortest_distance_across_A": 2.21, "interface_dipole_eV": -0.94}, "standard_errors": {"electron_barrier_eV": 0.2, "hole_barrier_eV": 0.2, "interface_dipole_eV": 0.2}, "definitions": {"electron_barrier_eV": "The substrate's conduction edge less the Fermi level.", "hole_barrier_eV": "The Fermi level less the substrate's valence edge.", "work_of_separation_J_per_m2": "The energy to part the interface into two relaxed slabs, with the film still strained.", "shortest_distance_across_A": "The shortest distance between an atom of the substrate and one of the film.", "interface_dipole_eV": "How far joining raises the film's levels against the substrate's, from where a common vacuum level puts them.", "standard_errors": "Rough allowances for tied endings, a field in a slab, charge in r²SCAN's bands or a semimetal's gap on the k-mesh. They aren't statistical, and leave out the method's own error."}, "search": ["the learned potential PET-MAD, with D3's dispersion, relaxed 32 placings of 4 pairs of endings, and has a work of separation of 2.75 J/m² for this one", "BaSrTi₂O₆ ends, before relaxing and in one cell of its face, in Ti₂O₄, BaSrO₂ at 2.0 Å", "ErMg ends, before relaxing and in one cell of its face, in Er, Mg at 1.9 Å", "BaSrTi₂O₆'s indices are on its ordered cell's axes, and its (110) is the (100) face of its parent perovskite", "the potential has no spin, and was given Y in place of Er"], "other_endings": ["in the same DFT with BaSrTi₂O₆ ending in BaSrO₂, Ti₂O₄ at 2.0 Å, which ranks 1.46 J/m² behind: electron barrier 0.12 eV, hole barrier 3.18 eV, dipole +2.09 eV and work of separation 1.41 J/m², with a bare ionisation energy of 4.18 eV for BaSrTi₂O₆ and Er–O nearest across (its joined cell's furthest atom, of Mg, moved 3.00 Å; less sure, for charge in r²SCAN's own bands, states deep in a bare slab's gap and a rearranged joined cell)", "in the same DFT with ErMg ending in Mg, Er at 1.9 Å, which ranks 1.49 J/m² behind: electron barrier 0.07 eV, hole barrier 3.24 eV, dipole −0.53 eV and work of separation 1.39 J/m², with a bare work function of 3.55 eV for ErMg and Mg–O nearest across (its joined cell's furthest atom, of Mg, moved 1.31 Å; less sure, for charge in r²SCAN's own bands, a rearranged joined cell and the start of a reaction or of mixing)"], "bonding": "shortest distance across 2.21 Å (Er–O, the film's atom first); contacts within 1.17 times their covalent radii and 0.7 Å of both atoms' shortest: Er–O 22.4 per nm² at 2.21–2.49 Å, Er–Ti 3.2 per nm² at 2.87 Å", "structure": {"cell_A": [[11.183, 0.0, 0.0], [-0.058, 11.183, 0.0], [0.0, 0.0, 48.0]], "symbols": "Ba Sr O O O Ti Ti O O O Ba Sr O O O Ti Ti O O O Ba Sr O O O Ti Ti O O O Ba Sr O O O Ti Ti O O O Ba Sr O O O Ti Ti O O O Ba Sr O O O Ti Ti O O O Ba Sr O O O Ti Ti O O O Ba Sr O O O Ti Ti O O O Ba Sr O O O Ti Ti O O O Ba Sr O O O Ti Ti O O O Ba Sr O O O Ti Ti O O O Ba Sr O O O Ti Ti O O O Ba Sr O O O Ti Ti O O O Ba Sr O O O Ti Ti O O O Ba Sr O O O Ti Ti O O O Ba Sr O O O Ti Ti O O O Ba Sr O O O Ti Ti O O O Ba Sr O O O Ti Ti O O O Ba Sr O O O Ti Ti O O O Ba Sr O O O Ti Ti O O O Mg Er Mg Er Mg Er Mg Er Mg Er Mg Er Mg Er Mg Er Mg Er Mg Er Mg Er Mg Er Mg Er Mg Er Mg Er Mg Er Mg Er Mg Er Mg Er Mg Er Mg Er Mg Er Mg Er Mg Er Mg Er Mg Er Mg Er Mg Er Mg Er Mg Er Mg Er Mg Er Mg Er Mg Er Mg Er Mg Er", "substrate_atoms": 200, "positions_from_the_learned_potential_A": [[2.77, 2.82, 7.22], [5.59, 0.01, 7.5], [2.72, 0.03, 7.23], [5.54, 2.87, 7.23], [1.34, 4.23, 9.17], [2.76, 5.6, 9.13], [-0.01, 2.8, 9.13], [4.12, 4.24, 9.15], [1.35, 1.45, 9.15], [4.15, 1.43, 9.14], [5.57, 0.02, 11.18], [2.78, 2.81, 11.18], [5.51, 2.84, 11.16], [2.75, 0.06, 11.16], [4.13, 1.45, 13.11], [-0.01, 2.79, 13.11], [2.77, 5.59, 13.11], [1.33, 1.46, 13.11], [4.11, 4.25, 13.11], [1.32, 4.25, 13.12], [2.76, 2.82, 15.09], [5.58, 0.01, 15.09], [2.74, 0.05, 15.09], [5.53, 2.85, 15.09], [1.32, 4.25, 17.05], [2.77, 5.59, 17.06], [-0.01, 2.79, 17.06], [4.11, 4.25, 17.06], [1.33, 1.46, 17.06], [4.13, 1.45, 17.06], [5.57, 0.02, 19.03], [2.77, 2.8, 19.03], [5.52, 2.84, 19.03], [2.75, 0.06, 19.03], [4.15, 1.43, 21.08], [11.13, 2.83, 20.95], [2.73, 5.63, 20.96], [1.35, 1.44, 21.08], [4.13, 4.23, 21.08], [1.34, 4.23, 21.09], [2.74, 2.84, 23.06], [5.53, 0.06, 22.77], [2.71, 11.16, 23.15], [5.59, 2.83, 23.15], [1.26, 4.3, 25.15], [2.72, 5.63, 25.04], [11.13, 2.84, 25.04], [4.21, 4.3, 25.15], [1.29, 1.36, 25.14], [4.23, 1.36, 25.16], [2.74, 8.41, 7.22], [5.56, 5.6, 7.5], [2.69, 5.63, 7.23], [5.51, 8.46, 7.23], [1.31, 9.82, 9.17], [2.79, 0.01, 9.13], [-0.04, 8.4, 9.13], [4.09, 9.83, 9.15], [1.32, 7.04, 9.15], [4.12, 7.03, 9.14], [5.54, 5.61, 11.18], [2.75, 8.4, 11.18], [5.48, 8.43, 11.16], [2.72, 5.65, 11.16], [4.1, 7.04, 13.11], [-0.04, 8.39, 13.11], [2.74, 11.18, 13.11], [1.3, 7.05, 13.11], [4.08, 9.84, 13.11], [1.29, 9.84, 13.12], [2.73, 8.41, 15.09], [5.56, 5.6, 15.09], [2.71, 5.64, 15.09], [5.5, 8.44, 15.09], [1.29, 9.84, 17.05], [2.74, 11.18, 17.06], [-0.04, 8.39, 17.06], [4.08, 9.84, 17.06], [1.3, 7.05, 17.06], [4.1, 7.04, 17.06], [5.54, 5.62, 19.03], [2.75, 8.39, 19.03], [5.49, 8.44, 19.03], [2.72, 5.65, 19.03], [4.11, 7.01, 21.04], [11.12, 8.42, 20.94], [2.76, 0.03, 20.95], [1.33, 7.02, 21.03], [4.09, 9.83, 21.03], [1.32, 9.83, 21.04], [2.72, 8.42, 23.0], [5.5, 5.61, 22.77], [2.73, 5.68, 23.14], [5.48, 8.43, 22.97], [1.25, 9.77, 25.27], [2.76, 0.04, 25.04], [11.06, 8.43, 24.84], [4.18, 9.77, 25.26], [1.26, 7.08, 25.23], [4.19, 7.07, 25.25], [8.36, 2.82, 7.22], [0.0, 0.01, 7.5], [8.31, 0.03, 7.23], [11.13, 2.87, 7.23], [6.93, 4.23, 9.17], [8.36, 5.6, 9.13], [5.58, 2.8, 9.13], [9.71, 4.24, 9.15], [6.94, 1.45, 9.15], [9.74, 1.43, 9.14], [11.16, 0.02, 11.18], [8.37, 2.81, 11.18], [11.11, 2.84, 11.16], [8.34, 0.06, 11.16], [9.73, 1.45, 13.11], [5.58, 2.79, 13.11], [8.36, 5.59, 13.11], [6.92, 1.46, 13.11], [9.7, 4.25, 13.11], [6.92, 4.25, 13.12], [8.35, 2.82, 15.09], [11.18, 0.01, 15.09], [8.33, 0.05, 15.09], [11.12, 2.85, 15.09], [6.92, 4.25, 17.05], [8.36, 5.59, 17.06], [5.58, 2.79, 17.06], [9.7, 4.25, 17.06], [6.92, 1.46, 17.06], [9.73, 1.45, 17.06], [11.16, 0.02, 19.03], [8.37, 2.8, 19.03], [11.11, 2.84, 19.03], [8.34, 0.06, 19.03], [9.75, 1.44, 21.03], [5.54, 2.83, 20.95], [8.32, 5.61, 20.94], [6.93, 1.45, 21.03], [9.73, 4.22, 21.03], [6.92, 4.22, 21.04], [8.34, 2.84, 23.0], [11.17, 0.06, 22.77], [8.35, 0.07, 22.97], [11.08, 2.83, 23.14], [6.98, 4.29, 25.26], [8.32, 5.68, 24.83], [5.54, 2.83, 25.04], [9.68, 4.3, 25.23], [7.0, 1.37, 25.25], [9.7, 1.37, 25.27], [8.33, 8.41, 7.22], [-0.03, 5.6, 7.5], [8.28, 5.63, 7.23], [11.1, 8.46, 7.23], [6.9, 9.82, 9.17], [8.38, 0.01, 9.13], [5.55, 8.4, 9.13], [9.68, 9.83, 9.15], [6.91, 7.04, 9.15], [9.71, 7.03, 9.14], [11.13, 5.61, 11.18], [8.34, 8.4, 11.18], [11.08, 8.43, 11.16], [8.31, 5.65, 11.16], [9.7, 7.04, 13.11], [5.55, 8.39, 13.11], [8.33, 11.18, 13.11], [6.89, 7.05, 13.11], [9.68, 9.84, 13.11], [6.89, 9.84, 13.12], [8.32, 8.41, 15.09], [11.15, 5.6, 15.09], [8.3, 5.64, 15.09], [11.09, 8.44, 15.09], [6.89, 9.84, 17.05], [8.33, 11.18, 17.06], [5.55, 8.39, 17.06], [9.68, 9.84, 17.06], [6.89, 7.05, 17.06], [9.7, 7.04, 17.06], [11.13, 5.62, 19.03], [8.34, 8.39, 19.03], [11.08, 8.44, 19.03], [8.31, 5.65, 19.03], [9.72, 7.02, 21.02], [5.5, 8.42, 20.94], [8.35, 0.05, 20.94], [6.91, 7.02, 21.02], [9.7, 9.83, 21.01], [6.89, 9.83, 21.02], [8.31, 8.43, 22.83], [11.14, 5.61, 22.77], [8.32, 5.6, 22.97], [11.13, 8.43, 22.97], [6.93, 9.8, 25.03], [8.3, 11.17, 24.84], [5.57, 8.42, 24.84], [9.69, 9.81, 25.01], [6.93, 7.04, 25.01], [9.69, 7.05, 25.02], [10.17, 6.56, 40.78], [8.3, 8.42, 38.78], [10.17, 6.55, 36.83], [8.3, 8.42, 34.91], [10.17, 6.56, 33.02], [8.3, 8.41, 31.23], [10.02, 6.71, 29.13], [8.32, 8.43, 26.55], [2.72, 6.56, 40.78], [0.84, 8.42, 38.78], [2.72, 6.55, 36.83], [0.84, 8.42, 34.91], [2.72, 6.56, 33.02], [0.93, 8.42, 31.01], [2.69, 5.85, 28.69], [1.27, 8.43, 27.41], [6.45, 6.56, 40.78], [4.57, 8.42, 38.78], [6.45, 6.55, 36.83], [4.57, 8.42, 34.91], [6.45, 6.56, 33.02], [4.45, 8.42, 30.97], [6.61, 6.72, 29.12], [4.12, 8.4, 27.35], [10.19, 2.83, 40.78], [8.32, 4.69, 38.78], [10.19, 2.83, 36.83], [8.32, 4.69, 34.91], [10.19, 2.83, 33.02], [8.32, 4.59, 30.98], [10.9, 2.88, 28.7], [8.32, 4.26, 27.37], [2.74, 2.83, 40.78], [0.86, 4.69, 38.78], [2.74, 2.83, 36.83], [0.86, 4.69, 34.91], [2.74, 2.83, 33.02], [0.85, 4.71, 31.11], [2.75, 2.82, 29.15], [11.09, 5.66, 26.34], [6.46, 2.83, 40.78], [4.59, 4.69, 38.78], [6.47, 2.83, 36.83], [4.59, 4.69, 34.91], [6.46, 2.83, 33.02], [4.61, 4.71, 31.08], [5.8, 2.8, 28.73], [5.55, 5.64, 26.35], [10.15, 10.28, 40.78], [8.34, 0.96, 38.78], [10.16, 10.28, 36.83], [8.34, 0.96, 34.91], [10.15, 10.28, 33.02], [8.34, 1.06, 31.0], [9.99, 10.12, 29.13], [8.37, 1.4, 27.39], [2.7, 10.28, 40.78], [0.88, 0.96, 38.78], [2.7, 10.28, 36.83], [0.88, 0.96, 34.91], [2.7, 10.28, 33.02], [0.86, 0.95, 31.08], [2.74, 10.95, 28.73], [11.13, 0.01, 26.36], [6.43, 10.28, 40.78], [4.61, 0.96, 38.78], [6.43, 10.28, 36.83], [4.61, 0.96, 34.91], [6.43, 10.28, 33.02], [4.63, 0.95, 31.11], [6.58, 10.12, 29.13], [5.59, 0.01, 26.35]], "relaxed_positions_A": [[2.77, 2.82, 7.22], [5.59, 0.01, 7.5], [2.72, 0.03, 7.23], [5.54, 2.87, 7.23], [1.34, 4.23, 9.17], [2.76, 5.6, 9.13], [-0.01, 2.8, 9.13], [4.12, 4.24, 9.15], [1.35, 1.45, 9.15], [4.15, 1.43, 9.14], [5.57, 0.02, 11.18], [2.78, 2.81, 11.18], [5.51, 2.84, 11.16], [2.75, 0.06, 11.16], [4.13, 1.45, 13.11], [-0.01, 2.79, 13.11], [2.77, 5.59, 13.11], [1.33, 1.46, 13.11], [4.11, 4.25, 13.11], [1.32, 4.25, 13.12], [2.76, 2.82, 15.09], [5.58, 0.01, 15.09], [2.74, 0.05, 15.09], [5.53, 2.85, 15.09], [1.32, 4.25, 17.05], [2.77, 5.59, 17.06], [-0.01, 2.79, 17.06], [4.11, 4.25, 17.06], [1.33, 1.46, 17.06], [4.13, 1.45, 17.06], [5.57, 0.02, 19.03], [2.77, 2.8, 19.03], [5.52, 2.84, 19.03], [2.75, 0.06, 19.03], [4.15, 1.44, 21.1], [11.13, 2.83, 20.96], [2.73, 5.63, 20.96], [1.36, 1.44, 21.09], [4.13, 4.23, 21.09], [1.34, 4.23, 21.1], [2.74, 2.83, 23.11], [5.53, 0.07, 22.74], [2.7, 11.17, 23.18], [5.59, 2.83, 23.18], [1.25, 4.32, 25.22], [2.73, 5.65, 25.07], [11.11, 2.83, 25.07], [4.23, 4.33, 25.18], [1.26, 1.34, 25.18], [4.23, 1.35, 25.22], [2.74, 8.41, 7.22], [5.56, 5.6, 7.5], [2.69, 5.63, 7.23], [5.51, 8.46, 7.23], [1.31, 9.82, 9.17], [2.79, 0.01, 9.13], [-0.04, 8.4, 9.13], [4.09, 9.83, 9.15], [1.32, 7.04, 9.15], [4.12, 7.03, 9.14], [5.54, 5.61, 11.18], [2.75, 8.4, 11.18], [5.48, 8.43, 11.16], [2.72, 5.65, 11.16], [4.1, 7.04, 13.11], [-0.04, 8.39, 13.11], [2.74, 11.18, 13.11], [1.3, 7.05, 13.11], [4.08, 9.84, 13.11], [1.29, 9.84, 13.12], [2.73, 8.41, 15.09], [5.56, 5.6, 15.09], [2.71, 5.64, 15.09], [5.5, 8.44, 15.09], [1.29, 9.84, 17.05], [2.74, 11.18, 17.06], [-0.04, 8.39, 17.06], [4.08, 9.84, 17.06], [1.3, 7.05, 17.06], [4.1, 7.04, 17.06], [5.54, 5.62, 19.03], [2.75, 8.39, 19.03], [5.49, 8.44, 19.03], [2.72, 5.65, 19.03], [4.11, 7.02, 21.05], [11.12, 8.42, 20.94], [2.76, 0.04, 20.96], [1.33, 7.02, 21.04], [4.09, 9.83, 21.04], [1.31, 9.83, 21.05], [2.71, 8.43, 22.99], [5.5, 5.6, 22.74], [2.73, 5.69, 23.18], [5.47, 8.43, 23.0], [1.25, 9.78, 25.31], [2.76, 0.02, 25.07], [11.05, 8.43, 24.84], [4.18, 9.79, 25.28], [1.25, 7.07, 25.27], [4.18, 7.08, 25.31], [8.36, 2.82, 7.22], [0.0, 0.01, 7.5], [8.31, 0.03, 7.23], [11.13, 2.87, 7.23], [6.93, 4.23, 9.17], [8.36, 5.6, 9.13], [5.58, 2.8, 9.13], [9.71, 4.24, 9.15], [6.94, 1.45, 9.15], [9.74, 1.43, 9.14], [11.16, 0.02, 11.18], [8.37, 2.81, 11.18], [11.11, 2.84, 11.16], [8.34, 0.06, 11.16], [9.73, 1.45, 13.11], [5.58, 2.79, 13.11], [8.36, 5.59, 13.11], [6.92, 1.46, 13.11], [9.7, 4.25, 13.11], [6.92, 4.25, 13.12], [8.35, 2.82, 15.09], [11.18, 0.01, 15.09], [8.33, 0.05, 15.09], [11.12, 2.85, 15.09], [6.92, 4.25, 17.05], [8.36, 5.59, 17.06], [5.58, 2.79, 17.06], [9.7, 4.25, 17.06], [6.92, 1.46, 17.06], [9.73, 1.45, 17.06], [11.16, 0.02, 19.03], [8.37, 2.8, 19.03], [11.11, 2.84, 19.03], [8.34, 0.06, 19.03], [9.75, 1.44, 21.05], [5.54, 2.83, 20.96], [8.32, 5.61, 20.94], [6.94, 1.45, 21.04], [9.73, 4.22, 21.04], [6.92, 4.23, 21.05], [8.33, 2.83, 22.99], [11.17, 0.07, 22.74], [8.35, 0.07, 23.0], [11.07, 2.83, 23.18], [6.98, 4.29, 25.31], [8.32, 5.68, 24.85], [5.56, 2.83, 25.07], [9.69, 4.3, 25.28], [6.98, 1.36, 25.27], [9.69, 1.38, 25.31], [8.33, 8.41, 7.22], [-0.03, 5.6, 7.5], [8.28, 5.63, 7.23], [11.1, 8.46, 7.23], [6.9, 9.82, 9.17], [8.38, 0.01, 9.13], [5.55, 8.4, 9.13], [9.68, 9.83, 9.15], [6.91, 7.04, 9.15], [9.71, 7.03, 9.14], [11.13, 5.61, 11.18], [8.34, 8.4, 11.18], [11.08, 8.43, 11.16], [8.31, 5.65, 11.16], [9.7, 7.04, 13.11], [5.55, 8.39, 13.11], [8.33, 11.18, 13.11], [6.89, 7.05, 13.11], [9.68, 9.84, 13.11], [6.89, 9.84, 13.12], [8.32, 8.41, 15.09], [11.15, 5.6, 15.09], [8.3, 5.64, 15.09], [11.09, 8.44, 15.09], [6.89, 9.84, 17.05], [8.33, 11.18, 17.06], [5.55, 8.39, 17.06], [9.68, 9.84, 17.06], [6.89, 7.05, 17.06], [9.7, 7.04, 17.06], [11.13, 5.62, 19.03], [8.34, 8.39, 19.03], [11.08, 8.44, 19.03], [8.31, 5.65, 19.03], [9.72, 7.02, 21.03], [5.5, 8.42, 20.94], [8.35, 0.05, 20.94], [6.91, 7.02, 21.02], [9.7, 9.83, 21.02], [6.89, 9.84, 21.03], [8.31, 8.43, 22.81], [11.14, 5.6, 22.74], [8.32, 5.6, 23.0], [11.13, 8.43, 22.99], [6.92, 9.8, 25.06], [8.29, 11.17, 24.85], [5.56, 8.42, 24.85], [9.7, 9.83, 25.02], [6.91, 7.03, 25.02], [9.69, 7.04, 25.05], [10.18, 6.56, 40.56], [8.3, 8.42, 38.56], [10.18, 6.56, 36.61], [8.3, 8.42, 34.69], [10.18, 6.56, 32.8], [8.31, 8.42, 31.19], [9.98, 6.76, 29.08], [8.31, 8.42, 26.48], [2.72, 6.56, 40.56], [0.85, 8.42, 38.56], [2.72, 6.56, 36.61], [0.85, 8.42, 34.69], [2.72, 6.56, 32.8], [0.94, 8.43, 30.9], [2.72, 6.0, 28.73], [1.27, 8.43, 27.35], [6.45, 6.56, 40.56], [4.58, 8.42, 38.56], [6.45, 6.56, 36.61], [4.58, 8.42, 34.69], [6.45, 6.56, 32.8], [4.48, 8.42, 30.9], [6.65, 6.76, 29.07], [4.16, 8.42, 27.35], [10.2, 2.83, 40.56], [8.32, 4.7, 38.56], [10.2, 2.83, 36.61], [8.32, 4.7, 34.69], [10.2, 2.83, 32.8], [8.32, 4.6, 30.9], [10.75, 2.84, 28.74], [8.32, 4.28, 27.35], [2.74, 2.83, 40.56], [0.87, 4.7, 38.56], [2.74, 2.83, 36.61], [0.87, 4.7, 34.69], [2.74, 2.83, 32.8], [0.8, 4.76, 30.92], [2.74, 2.83, 29.05], [11.09, 5.65, 26.36], [6.47, 2.83, 40.56], [4.59, 4.7, 38.56], [6.47, 2.83, 36.61], [4.6, 4.7, 34.69], [6.47, 2.83, 32.8], [4.66, 4.76, 30.91], [5.91, 2.82, 28.73], [5.54, 5.65, 26.36], [10.16, 10.29, 40.56], [8.34, 0.97, 38.56], [10.16, 10.29, 36.61], [8.34, 0.97, 34.69], [10.16, 10.29, 32.8], [8.35, 1.06, 30.9], [9.96, 10.09, 29.07], [8.35, 1.39, 27.35], [2.7, 10.29, 40.56], [0.89, 0.97, 38.56], [2.7, 10.29, 36.61], [0.89, 0.97, 34.69], [2.7, 10.29, 32.8], [0.82, 0.9, 30.91], [2.71, 10.85, 28.73], [11.13, 0.02, 26.36], [6.43, 10.29, 40.56], [4.61, 0.97, 38.56], [6.43, 10.29, 36.61], [4.62, 0.97, 34.69], [6.43, 10.29, 32.8], [4.68, 0.9, 30.92], [6.63, 10.09, 29.08], [5.57, 0.02, 26.36]], "largest_force_eV_per_A": 0.024}, "notes_on_the_results": {"warnings": ["The Fermi level has reached r²SCAN's own conduction band, whose carriers hold it back, so the barriers are less sure. The edges are read just behind the relaxed atoms.", "The joined cell has rearranged, moving an atom of Er in ErMg by 1.6 Å, and another search could end elsewhere."]}, "run_times": ["structure search with the learned potential PET-MAD and D3 (272 atoms): 737 s on 16 vCPUs (Intel Xeon).", "r²SCAN+rVV10 potentials and edges of a bulk crystal in our DFT code (10 atoms): 10 s on 16 vCPUs (AMD EPYC).", "HSE06 band edges of a bulk crystal in our DFT code (10 atoms): 11 s on 16 vCPUs (AMD EPYC).", "r²SCAN+rVV10 relaxation of a slab in our DFT code, 8 runs (72 to 272 atoms): 106 to 4,820 s each on 16 vCPUs (Intel Xeon).", "r²SCAN+rVV10 single point of a slab in our DFT code, 5 runs (200 to 272 atoms): 236 to 1,013 s each on 60 vCPUs (AMD EPYC, Intel Xeon).", "r²SCAN+rVV10 single point of a slab in our DFT code, 2 runs (72 atoms): 50 to 209 s each on 16 vCPUs (Intel Xeon)."]}